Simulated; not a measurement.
{"formula": "Cs3Cm(PO4)2", "space_group": "P-3m1", "property": "Bader charges", "method": {"name": "r²SCAN, with Bader's analysis of the density", "program": "our DFT code", "known_error": "In our tests on over 100 crystals, our DFT code's and VASP's mean charges of an element differed by 0.01 e in the median, and by about 0.3 e at most, in perchlorates, where our DFT code's match a calculation with all the electrons."}, "notes": ["A Bader charge is not an oxidation state: in a salt it's usually smaller, and in an alloy it also counts how the atoms share the space.", "Our own script averages the atoms' charges, and gives any maximum of the density on a bond between two like atoms of a non-metal or metalloid to those atoms.", "The values leave out spin–orbit coupling.", "The remaining notes are on the crystal's structure and ground state.", "Nearly all the compounds of Cm from which the hull is built are copies of like elements' compounds, so a missing competing phase is likelier than usual.", "The gap in r²SCAN is typically 20 to 30% too narrow, by our tests.", "With spin–orbit coupling a gap in r²SCAN is usually too narrow, so it needn't be nearer the real one than the gap without.", "r²SCAN can choose the wrong magnetic order, or give one to a crystal that really has none."], "caution": "The crystal's structure or ground state is in some doubt; see the notes after the results.", "structure": {"cell": {"a": 5.875, "c": 8.607}, "sites": [["Cs", "1a", 0, 0, 0], ["Cs", "2d", "1/3", "2/3", 0.2323], ["Cm", "1b", 0, 0, 0.5], ["P", "2d", "1/3", "2/3", 0.7159], ["O", "2d", "1/3", "2/3", 0.8929], ["O", "6i", 0.1896, 0.8104, 0.6546]], "relaxed_in": "r²SCAN", "starting_structure": "a guess, made by putting other elements into another crystal's structure, with its cell estimated from like compounds, by learned potentials and a fit to DFT's volumes"}, "values": {"mean_charges_e": {"Cs": 0.87, "Cm": 2.26, "P": 3.85, "O": -1.57}, "mean_basin_volumes_Å3": {"Cs": 33.1, "Cm": 17.6, "P": 2.8, "O": 16.9}}, "ground_state": {"method": "r²SCAN", "program": "our DFT code", "energy_above_hull_meV_per_atom": 0, "magnetic_order": "antiferromagnetic", "kind_of_order_is_decided_in_this_method": false}, "notes_on_the_results": {"notes": ["The remaining notes are on the crystal's structure and ground state.", "The magnetic order is undecided, since the lowest states are too close to rank with confidence.", "The gap depends on the order: in r²SCAN and on the same k-points, another state, with a net moment of 7.0 μB per formula unit, has a gap that is 0.08 eV narrower."]}, "run_times": {"this_property": ["Our DFT code, r²SCAN single point with Bader charges (28 atoms, 144 k-points, spin-polarised): 2.1 min on 16 vCPUs (Intel Xeon)."]}}